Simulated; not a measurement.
{"formula": "Ba3CaRhO6", "space_group": "R-3c", "property": "magnetic ground state among collinear orders", "method": {"name": "r²SCAN", "program": "dft", "known_error": "On insulators without a U in our tests, it told rightly whether a magnet has a net moment or is an antiferromagnet in 124 of 135, missed measured ordered moments by 0.4 μB on average, and gave an order to 9 of 22 that really have none. Its competing phases and elements may have used one too. Put on one zero, their energies agreed within 0.13 meV per atom in nine of ten, but about one magnetic run in fifty ended in another state."}, "notes": ["The moments are spins alone, and a site's is that within a sphere whose radius is about 0.4 of its atom's shortest bond. That holds only a third to three quarters of a 4d or 5d ion's spin."], "caution": "Some of these results are doubtful; see the notes after them.", "values": {"magnetic_order": "ferromagnetic", "kind_of_order_is_decided_in_this_method": false, "net_moment_μB_per_formula_unit": 1.0, "magnetisation_T": 0.066, "site_moments_μB": {"Rh": 0.54, "O": [0.08, 0.0]}, "list_of_orders_from_another_structure_or_filling": [{"order": "parallel spins", "energy_meV_per_magnetic_atom": 0}, {"order": "spins opposed in none of the Rh–Rh pairs at 5.85 Å, 2/3 at 6.23 Å and half at 7.06 Å", "energy_meV_per_magnetic_atom": 0.6}, {"order": "spins opposed in all of the Rh–Rh pairs at 5.85 Å, 1/3 at 6.23 Å and all at 7.06 Å", "energy_meV_per_magnetic_atom": 2.2}, {"order": "spins opposed in none of the Rh–Rh pairs at 5.85 Å, 2/3 at 6.23 Å and all at 7.06 Å", "energy_meV_per_magnetic_atom": 2.4}]}, "structure": {"cell": {"a": 10.241, "c": 11.7}, "sites": [["Ba", "18e", 0.3634, 0, 0.25], ["Ca", "6a", 0, 0, 0.25], ["Rh", "6b", 0, 0, 0], ["O", "36f", 0.0186, 0.168, 0.3943]], "relaxed_in": "r²SCAN", "starting_structure": "a guess, made by putting other elements into another crystal's structure, and relaxing or resizing it with learned potentials"}, "ground_state": {"method": "r²SCAN", "program": "dft", "energy_above_hull_meV_per_atom": 0}, "notes_on_the_results": {"notes": ["By their coarse meshes of k-points, the list's energies can be several meV off.", "The runs in the list of orders had another structure, spin state or filling of the orbitals than the ground state, so their energies don't measure the coupling of its spins.", "The magnetic order is undecided, since the lowest states are too close to rank with confidence. One of them has opposed spins and no net moment, and the values are for another.", "This is the lowest state found from 15 collinear starts. The list's distances and energies, per Rh, are from rougher runs with fewer k-points, on one structure close to the final one. With the two compared states relaxed and with the full k-points, the best other state lies 0.6 meV per Rh higher. The list leaves out further states, from +3.2 up.", "Parallel spins gain 59 meV per Rh on leaving the crystal's symmetry, under which the electrons share a degenerate level's orbitals equally. That comes from filling some of those orbitals rather than others, together with the distortion, and mostly from the filling if the atoms hardly move.", "A distortion to a lower symmetry strains the crystal by up to 0.7% and shifts atoms by up to 0.04 Å, which is averaged out in the structure that is given. Before that averaging, Rh has 6 O (4 at 2.03 and 2 at 2.10 Å).", "Without a U, the gap in r²SCAN of a compound with moments on an open d shell can be several times too narrow.", "The ground state leaves out spin–orbit coupling, which is strong on Rh, and can change or remove the moments, and with them the order and any gap."]}}